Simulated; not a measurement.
{"material": "Fm-3m Pd(111) on P-3m1 SrMg₂Sb₂(0001)", "family": "metals on semiconductors and insulators", "design": {"substrate": "SrMg2Sb2", "film": "Pd", "fit": 1}, "method": "One abrupt interface between two stoichiometric slabs in vacuum, at 0 K, with the film strained to the substrate. Indices are on the axes of each space group's standard setting. Each crystal was relaxed beforehand in r²SCAN+rVV10 in VASP. The learned potential PET-MAD ranked its faces and endings, and with D3 chose the arrangement, and but for magnetic metals and some other magnets set the film's thinning and inner displacements and each slab's far face, which DFT holds as they are. r²SCAN+rVV10 in our DFT code (PAW, 480 eV, dipole correction) relaxed up to 6 Å on each side of the interface, and the same atoms of each slab alone, for up to three pairs of endings. The values are those of the pair with the highest work of separation less the cost of its two cuts, which is the potential's less what the bare slabs gain in DFT. Band edges are those of the unstrained bulk crystals in HSE06, plus any spin–orbit shift from r²SCAN in VASP, lined up by the atoms' potentials in each slab's middle, and followed to the interface along any field there.", "check_against_measurements": {"summary": "The barriers were compared with published measurements on 249 pairs, whatever face was measured and with a pair's two barriers related by its measured gap, and were 0.45 eV off for electrons and 0.53 for holes (root mean square), with the largest misses on wide gaps. Their differences between two substrates under one metal beat predicting none, though for electrons only narrowly without the gaps of over 5 eV, but those between two metals on one substrate didn't: they were 0.44 eV off against 0.38, though 70% of those measured at 0.2 eV or more had the right sign. The works were compared with those of 62 pairs, mostly from liquid drops on ceramics or glass and then raised by 28% (the median by which the solid metals' calculated surface energies exceed their liquids' measured surface tensions), and were 0.76 J/m² too high on average, most of all on nitrides, SiC and diamond, and their differences were worse than predicting none (1.04 against 0.54 J/m²). The dipole is unchecked. Where two metals' barriers were calculated to differ by 0.65 eV or more, the measured difference was typically a third of that, so a ranking of metals is the calculation's, and may not hold in real contacts. The 25 electron barriers that were calculated at 0.6 eV or less, with 1.5 eV or more for holes, were 0.5 eV too low on average. About a fifth of the library was added after this comparison: most of its magnets, ordered alloys and semimetals, every crystal of over 24 atoms, and those with Pr, Nd or a noble gas. Eleven electron barriers with those metals, seven of them Cr's, were then 0.77 eV off, or 0.43 without Cr on BN, which was 2.2 eV too low. Three more were stopped unfinished.", "properties": {"electron barrier": {"bar": "missed, with an error in a change of substrate of 0.63 eV, against a bar of 0.40 and 1.31 for predicting no change", "least_change_taken_as_resolved": "0.65 eV"}, "hole barrier": {"bar": "missed, with an error in a change of substrate of 0.80 eV, against a bar of 0.40 and 1.71 for predicting no change", "least_change_taken_as_resolved": "0.8 eV"}}, "failed": {"a barrier's change between two metals on one substrate": "an error of 0.44 eV, against a bar of 0.40 and 0.38 for predicting no change", "work of separation": "an error in a change of 1.04 J/m², against a bar of 0.45 and 0.54 for predicting no change"}}, "known_limit": "Against measurements of liquid metals on crystals with a gap, this method's works of separation did worse than predicting no change. They are those of ideal, clean faces, and can be many times the measured ones, above all on diamond, SiC and nitrides.", "warnings": ["Nothing tests how far the two crystals would react in time, or whether this interface could be grown. Other faces, endings or oxygen contents can give very different values."], "substrate": {"formula": "SrMg2Sb2", "space_group": "P-3m1", "lattice_lengths_A": [4.714, 4.714, 7.824], "face": "(0001)", "cells_in_the_ending": 1, "outer_planes_before_relaxing": "Mg, Sb at 0.9 Å, Sr at 2.9 Å", "on_the_relaxed_bare_face": "each element's outermost atom lies at a depth of 0.0 Å for Mg, 0.6 Å for Sb and 2.7 Å for Sr", "hse06_gap_eV": 1.29, "r2scan_rvv10_gap_without_spin_orbit_coupling_eV": 1.3, "spin_orbit_coupling_included": true, "bare_ionisation_energy_eV": 4.08, "bare_electron_affinity_eV": 2.78}, "film": {"formula": "Pd", "space_group": "Fm-3m", "lattice_lengths_A": [3.897, 3.897, 3.897], "face": "(111)", "cells_in_the_ending": 1, "outer_planes_before_relaxing": "Pd, Pd at 2.3 Å", "note": "The lattice lengths are the unstrained crystal's, and the bare levels the strained film's.", "bare_work_function_eV": 5.36}, "fit": "3 cells of Pd(111) on 1 of SrMg₂Sb₂(0001), with [11-2] along [11-20], in 19.2 Å² and 33 atoms; the film is strained by −1.2% and −1.2% in the plane and +1.4% along its normal", "values": {"electron_barrier_eV": 0.58, "hole_barrier_eV": 0.72, "work_of_separation_J_per_m2": 2.23, "shortest_distance_across_A": 2.58, "interface_dipole_eV": 2.0}, "standard_errors": {}, "definitions": {"electron_barrier_eV": "The substrate's conduction edge less the Fermi level.", "hole_barrier_eV": "The Fermi level less the substrate's valence edge.", "work_of_separation_J_per_m2": "The energy to part the interface into two relaxed slabs, with the film still strained.", "shortest_distance_across_A": "The shortest distance between an atom of the substrate and one of the film.", "interface_dipole_eV": "How far joining raises the film's levels against the substrate's, from where a common vacuum level puts them."}, "search": ["the learned potential PET-MAD, with D3's dispersion, relaxed 32 placings, and has a work of separation of 2.43 J/m² for this one", "SrMg₂Sb₂ ends, before relaxing and in one cell of its face, in Mg, Sb at 0.9 Å, Sr at 2.9 Å"], "other_endings": [], "bonding": "shortest distance across 2.58 Å (Pd–Mg, the film's atom first); contacts within 1.17 times their covalent radii and 0.7 Å of both atoms' shortest: Pd–Mg 15.6 per nm² at 2.58–2.59 Å, Pd–Sb 15.6 per nm² at 2.85–2.86 Å", "structure": {"cell_A": [[4.714, 0.0, 0.0], [-2.357, 4.082, 0.0], [0.0, 0.0, 48.0]], "symbols": "Mg Sb Sr Sb Mg Mg Sb Sr Sb Mg Mg Sb Sr Sb Mg Pd Pd Pd Pd Pd Pd Pd Pd Pd Pd Pd Pd Pd Pd Pd Pd Pd Pd", "substrate_atoms": 15, "positions_from_the_learned_potential_A": [[2.35, 1.36, 7.0], [-0.0, 2.72, 7.55], [0.0, 0.0, 9.66], [2.36, 1.36, 11.65], [-0.0, 2.72, 12.55], [2.36, 1.36, 14.55], [-0.0, 2.72, 15.45], [0.0, 0.0, 17.46], [2.36, 1.36, 19.48], [-0.0, 2.72, 20.37], [2.36, 1.36, 22.38], [-0.0, 2.72, 23.27], [2.35, 4.08, 25.23], [2.35, 1.36, 27.27], [-0.0, 2.72, 27.61], [1.56, 2.72, 41.0], [2.35, 1.36, 38.71], [0.77, 4.08, 36.46], [1.55, 2.72, 34.2], [2.34, 1.36, 31.96], [3.09, 2.72, 29.63], [-0.8, 4.08, 41.0], [-0.01, 2.72, 38.71], [0.77, 1.36, 36.46], [-0.8, 4.08, 34.2], [-0.02, 2.72, 31.91], [3.14, 0.03, 29.64], [3.92, 1.36, 41.0], [2.35, 4.08, 38.71], [3.13, 2.72, 36.46], [3.92, 1.36, 34.2], [2.34, 4.08, 31.92], [0.79, 1.33, 29.64]], "relaxed_positions_A": [[2.35, 1.36, 7.0], [-0.0, 2.72, 7.55], [0.0, 0.0, 9.66], [2.36, 1.36, 11.65], [0.0, 2.72, 12.55], [2.36, 1.36, 14.55], [0.0, 2.72, 15.45], [0.0, 0.0, 17.46], [2.36, 1.36, 19.48], [0.0, 2.72, 20.37], [2.36, 1.36, 22.38], [0.0, 2.72, 23.27], [2.36, 4.09, 25.24], [2.36, 1.37, 27.28], [0.0, 2.73, 27.65], [1.54, 2.69, 41.05], [2.33, 1.33, 38.76], [0.76, 4.05, 36.51], [1.54, 2.7, 34.24], [2.34, 1.36, 32.0], [3.1, 2.73, 29.67], [-0.81, 4.05, 41.05], [-0.03, 2.69, 38.76], [0.76, 1.33, 36.51], [-0.81, 4.06, 34.24], [-0.01, 2.72, 31.94], [3.15, 0.03, 29.67], [3.9, 1.33, 41.05], [2.33, 4.05, 38.76], [3.11, 2.69, 36.51], [3.91, 1.34, 34.24], [2.34, 4.08, 31.97], [0.79, 1.34, 29.67]], "largest_force_eV_per_A": 0.018}, "run_times": ["structure search with the learned potential PET-MAD and D3 (33 atoms): 52 s on 16 vCPUs (AMD EPYC).", "r²SCAN+rVV10 potentials and edges of a bulk crystal in our DFT code (5 atoms): 6 s on 16 vCPUs (AMD EPYC).", "HSE06 band edges of a bulk crystal in our DFT code (5 atoms): 12 s on 16 vCPUs (AMD EPYC).", "r²SCAN+rVV10 relaxation of a slab in our DFT code, 3 runs (15 to 33 atoms): 14 to 49 s each on 16 vCPUs (AMD EPYC, Intel Xeon).", "r²SCAN+rVV10 single point of a slab in our DFT code, 3 runs (15 to 33 atoms): 15 to 75 s each on 16 vCPUs (AMD EPYC)."]}